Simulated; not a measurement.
{"material": "P4/nmm Bi₂OS₂(001) on P4/nmm SrTiN₂(001)", "family": "junctions of semiconductors and insulators", "design": {"substrate": "SrTiN2", "film": "Bi2OS2", "fit": 1}, "method": "One abrupt interface between two stoichiometric slabs in vacuum, at 0 K, with the film strained to the substrate. Indices are on the axes of each space group's standard setting. Each crystal was relaxed beforehand in r²SCAN+rVV10 in VASP. The learned potential PET-MAD ranked its faces and endings, and with D3 chose the arrangement, and but for magnetic metals and some other magnets set the film's thinning and inner displacements and each slab's far face, which DFT holds as they are. r²SCAN+rVV10 in our DFT code (PAW, 480 eV, dipole correction) relaxed up to 6 Å on each side of the interface, and the same atoms of each slab alone, for up to three pairs of endings. The values are those of the pair with the highest work of separation less the cost of its two cuts, which is the potential's less what the bare slabs gain in DFT. Band edges are those of the unstrained bulk crystals in HSE06, plus any spin–orbit shift, lined up by the atoms' potentials in each slab's middle, and followed to the interface along any field there. The spin–orbit shifts of Bi₂OS₂ are HSE06's own, on that build. They're how far the whole zone's edges move, against the mean potential, when the coupling is turned on. The spin–orbit shifts of SrTiN₂ are from r²SCAN in VASP.", "check_against_measurements": {"summary": "The valence offsets were compared with published measurements on 103 pairs, whatever face was measured, and the conduction offsets on 40, many of them derived from measured gaps. They were 0.91 and 0.93 eV off (root mean square). Half of the valence offsets were within 0.38 eV, but 19 missed by over 1 eV, and the worst by 3.9 eV. Sorted afterwards, those with a face that is said to be made neutral by a partly filled plane, or with a warning of a field, did no better than predicting no change, and those with a gap of over 6 eV were about 1.2 eV off. The work and the dipole are unchecked. About a fifth of the library was added after this comparison: most of its magnets, ordered alloys and semimetals, every crystal of over 24 atoms, and those with Pr, Nd or a noble gas.", "properties": {"valence offset": {"bar": "missed, with a mean error in a change of 0.92 eV, against a bar of 0.35 and 1.76 for predicting no change", "least_change_taken_as_resolved": "0.95 eV"}, "conduction offset": {"bar": "missed, with a mean error in a change of 0.70 eV, against a bar of 0.35 and 1.42 for predicting no change", "least_change_taken_as_resolved": "0.95 eV"}}}, "warnings": ["Nothing tests how far the two crystals would react in time, or whether this interface could be grown. Other faces, endings or oxygen contents can give very different values."], "caution": "Some of these results are doubtful; see the notes after them.", "substrate": {"formula": "SrTiN2", "space_group": "P4/nmm", "lattice_lengths_A": [3.877, 3.877, 7.692], "face": "(001)", "cells_in_the_ending": 1, "outer_planes_before_relaxing": "SrN, Ti at 1.9 Å, N₂ at 2.6 Å", "on_the_relaxed_bare_face": "each element's outermost atom lies at a depth of 0.0 Å for Sr, 0.1 Å for N and 1.9 Å for Ti", "hse06_gap_eV": 1.92, "r2scan_rvv10_gap_without_spin_orbit_coupling_eV": 1.15, "spin_orbit_coupling_included": true, "bare_ionisation_energy_eV": 3.2, "bare_electron_affinity_eV": 1.29}, "film": {"formula": "Bi2OS2", "space_group": "P4/nmm", "lattice_lengths_A": [3.951, 3.951, 13.92], "face": "(001)", "cells_in_the_ending": 1, "outer_planes_before_relaxing": "S, Bi at 0.4 Å, S at 2.9 Å", "on_the_relaxed_bare_face": "each element's outermost atom lies at a depth of 0.0 Å for S, 0.5 Å for Bi and 5.6 Å for O", "note": "The lattice lengths are the unstrained crystal's, and the bare levels the strained film's.", "hse06_gap_eV": 0.66, "r2scan_rvv10_gap_without_spin_orbit_coupling_eV": 1.16, "spin_orbit_coupling_included": true, "bare_ionisation_energy_eV": 5.49, "bare_electron_affinity_eV": 4.83}, "fit": "1 cell of Bi₂OS₂(001) on 1 of SrTiN₂(001), with [010] along [100], in 15.0 Å² and 44 atoms; the film is strained by −1.9% and −1.9% in the plane and +1.8% along its normal", "values": {"valence_offset_eV": -0.45, "conduction_offset_eV": -1.7, "work_of_separation_J_per_m2": 0.89, "shortest_distance_across_A": 2.98, "interface_dipole_eV": 1.84, "alignment": "staggered (type II), with the lower conduction edge in Bi₂OS₂ and the higher valence edge in SrTiN₂"}, "standard_errors": {}, "definitions": {"valence_offset_eV": "The film's valence edge less the substrate's.", "conduction_offset_eV": "The film's conduction edge less the substrate's.", "work_of_separation_J_per_m2": "The energy to part the interface into two relaxed slabs, with the film still strained.", "shortest_distance_across_A": "The shortest distance between an atom of the substrate and one of the film.", "interface_dipole_eV": "How far joining raises the film's levels against the substrate's, from where a common vacuum level puts them."}, "search": ["the learned potential PET-MAD, with D3's dispersion, relaxed 32 placings, and has a work of separation of 0.97 J/m² for this one", "SrTiN₂ ends, before relaxing and in one cell of its face, in SrN, Ti at 1.9 Å, N₂ at 2.6 Å", "Bi₂OS₂ ends, before relaxing and in one cell of its face, in S, Bi at 0.4 Å, S at 2.9 Å"], "other_endings": [], "bonding": "shortest distance across 2.98 Å (S–Sr, the film's atom first); contacts within 1.17 times their covalent radii and 0.7 Å of both atoms' shortest: S–Sr 6.7 per nm² at 2.98 Å", "structure": {"cell_A": [[3.877, 0.0, 0.0], [0.0, 3.877, 0.0], [0.0, 0.0, 64.0]], "symbols": "Sr N Ti N N Ti N Sr Sr N Ti N N Ti N Sr Sr N Ti N N Ti N Sr S Bi S Bi O O Bi S Bi S S Bi S Bi O O Bi S Bi S", "substrate_atoms": 24, "positions_from_the_learned_potential_A": [[0.01, 1.94, 7.55], [1.94, 0.0, 7.7], [1.94, 0.0, 9.52], [3.87, 0.0, 10.18], [1.93, 1.94, 10.18], [3.88, 1.94, 10.84], [0.0, 1.94, 12.66], [1.94, 0.0, 12.77], [0.0, 1.94, 15.26], [1.94, 0.0, 15.37], [1.94, 0.0, 17.2], [0.0, 0.0, 17.86], [1.94, 1.94, 17.86], [0.0, 1.94, 18.53], [0.0, 1.94, 20.36], [1.94, 0.0, 20.46], [0.0, 1.94, 22.95], [1.94, 0.0, 23.06], [1.94, 0.0, 24.89], [3.88, 0.0, 25.53], [1.94, 1.94, 25.53], [0.0, 1.94, 26.21], [0.0, 1.94, 28.01], [1.94, 3.87, 28.23], [0.01, 1.92, 56.45], [1.94, 3.86, 56.01], [1.94, 3.86, 53.52], [0.01, 1.92, 52.14], [1.94, 1.92, 50.86], [0.0, 3.86, 50.86], [1.94, 3.86, 49.58], [0.0, 1.92, 48.19], [0.01, 1.92, 45.68], [1.95, 3.86, 45.23], [0.0, 1.92, 42.32], [1.94, 3.86, 41.87], [1.94, 3.86, 39.36], [0.01, 1.92, 37.97], [1.94, 1.92, 36.69], [0.0, 3.86, 36.69], [1.94, 3.86, 35.41], [0.0, 1.92, 34.01], [0.0, 1.93, 31.52], [1.95, 3.87, 31.23]], "relaxed_positions_A": [[0.01, 1.94, 7.55], [1.94, 0.0, 7.7], [1.94, 0.0, 9.52], [3.87, 0.0, 10.18], [1.93, 1.94, 10.18], [3.88, 1.94, 10.84], [0.0, 1.94, 12.66], [1.94, 0.0, 12.77], [0.0, 1.94, 15.26], [1.94, 0.0, 15.37], [1.94, 0.0, 17.2], [0.0, 0.0, 17.86], [1.94, 1.94, 17.86], [0.0, 1.94, 18.53], [0.0, 1.94, 20.36], [1.94, 0.0, 20.46], [0.0, 1.94, 22.95], [1.94, 0.0, 23.06], [1.94, -0.0, 24.88], [3.88, -0.0, 25.55], [1.94, 1.94, 25.55], [0.0, 1.94, 26.22], [0.0, 1.94, 28.04], [1.94, 3.87, 28.13], [0.01, 1.93, 56.27], [1.94, 3.87, 55.83], [1.94, 3.87, 53.33], [0.0, 1.93, 51.96], [1.94, 1.93, 50.68], [0.0, 3.87, 50.68], [1.94, 3.87, 49.4], [0.0, 1.93, 48.0], [0.01, 1.93, 45.49], [1.95, 3.87, 45.05], [0.0, 1.93, 42.13], [1.94, 3.87, 41.69], [1.94, 3.87, 39.17], [0.0, 1.93, 37.78], [1.94, 1.93, 36.5], [0.0, 3.87, 36.5], [1.94, 3.87, 35.22], [0.0, 1.93, 33.84], [0.0, 1.93, 31.32], [1.94, 3.87, 31.11]], "largest_force_eV_per_A": 0.029}, "notes_on_the_results": {"warnings": ["The comparison with measurements had no search of the whole zone, and took every spin–orbit shift from r²SCAN, so it doesn't test how the edges of Bi₂OS₂ are found here."]}, "run_times": ["structure search with the learned potential PET-MAD and D3 (44 atoms): 86 s on 16 vCPUs (AMD EPYC).", "r²SCAN+rVV10 potentials and edges of a bulk crystal in our DFT code, 2 runs (8 to 10 atoms): 5 to 14 s each on 16 vCPUs (AMD EPYC).", "HSE06 band edges of a bulk crystal in our DFT code, 2 runs (8 to 10 atoms): 4 to 9 s each on 16 vCPUs (AMD EPYC).", "r²SCAN+rVV10 relaxation of a slab in our DFT code, 3 runs (20 to 44 atoms): 17 to 72 s each on 16 vCPUs (AMD EPYC, Intel Xeon).", "r²SCAN+rVV10 single point of a slab in our DFT code, 3 runs (20 to 44 atoms): 10 to 59 s each on 16 vCPUs (AMD EPYC, Intel Xeon).", "HSE06 band edges of SrTiN₂, at listed points and over the zone, in our DFT code (8 atoms): 11 s on 16 vCPUs (AMD EPYC).", "HSE06 band edges of Bi₂OS₂, at listed points and over the zone, in our DFT code (10 atoms): 23 s on 16 vCPUs (Intel Xeon).", "HSE06 band edges of Bi₂OS₂ over the zone, without and with spin–orbit coupling, each started from r²SCAN, in our DFT code (10 atoms): 63 s on 16 vCPUs (Intel Xeon)."]}